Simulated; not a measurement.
{"formula": "Ca3YAs3", "space_group": "P2_13", "property": "effective masses", "method": {"name": "r²SCAN without spin–orbit coupling or phonons, as the bare bands' conductivity masses, averaged over each edge's carriers at 300 K", "program": "The DFT code and BoltzTraP2 26.3.1", "known_error": "In our tests against HSE06 with spin–orbit coupling, r²SCAN's mean masses were 8% off for the electrons of 12 semiconductors and 13% off for the holes of nine, which were mostly too light."}, "notes": ["The distance to the next band is the least at one k-point, among the states within 0.1 eV of the edge.", "Spin–orbit coupling splits a degenerate valence top, and in our tests on nine cubic crystals made the holes' density-of-states mass 1.8 times lighter.", "Coordinates of k are in the reciprocal axes of the conventional cell.", "The remaining notes are on the crystal's structure and ground state.", "The gap in r²SCAN is typically 20 to 30% too narrow, by our tests."], "values": {"electron_mass_mₑ": 2.6, "electron_density_of_states_mass_mₑ": 8.1, "effective_density_of_conduction_states_at_300_K_per_cm3": 5.7e+20, "conduction_bottom_at": "near k = (0.3, 0, 0)", "distance_to_the_next_conduction_band_eV": 0.0, "hole_mass_mₑ": 0.38, "hole_density_of_states_mass_mₑ": 0.72, "effective_density_of_valence_states_at_300_K_per_cm3": 1.5e+19, "valence_top_at": "Γ", "distance_to_the_next_valence_band_eV": 0.0}, "structure": {"cell": {"a": 8.872}, "sites": [["Ca", "4a", 0.0667, 0.0667, 0.0667], ["Ca", "4a", 0.5707, 0.5707, 0.5707], ["Ca", "4a", 0.8141, 0.8141, 0.8141], ["Y", "4a", 0.3152, 0.3152, 0.3152], ["As", "12b", 0.0058, 0.2495, 0.38]], "relaxed_in": "r²SCAN", "starting_structure": "a guess, made by putting other elements into another crystal's structure, and relaxing or resizing it with learned potentials"}, "ground_state": {"method": "r²SCAN", "program": "dft", "energy_above_hull_meV_per_atom": 4, "magnetic_order": "none"}, "notes_on_the_results": {"notes": ["Three bands meet at the valence top, to within 5 meV."]}, "run_times": {"this_property": ["r²SCAN single point with band energies, 6 runs (28 atoms, 3×3×3 k-mesh): from 16 s (bands at 11 k-points) to 2.9 min (bands at 242 k-points) on 16 vCPUs (AMD EPYC), summing to 9.5 min.", "r²SCAN single point with band energies (28 atoms, 3×3×3 k-mesh, bands at 1 k-point): 20 s on 4 vCPUs (AMD EPYC).", "BoltzTraP2, band interpolation and Boltzmann transport (28 atoms, 11 bands, 335 irreducible k-points): 13 s on 4 vCPUs (AMD EPYC).", "Together these used 2.6 vCPU-hours."]}}